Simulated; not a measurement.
{"formula": "Ca3Gd4O9", "space_group": "R3", "property": "surface energy and band edges", "of": {"face": "(1 0 -1 1)", "terminations": ["O, with Ca at 0.16 Å, O at 0.35 Å and Gd at 0.79 Å beneath it as cut", "O, with Ca at 0.30 Å beneath it as cut"]}, "method": {"name": "r²SCAN on a slab", "program": "dft"}, "notes": ["The cut breaks 11.9 Gd–O (2.24 to 2.66 Å) and 7.9 Ca–O (2.31 to 2.69 Å) bonds per nm², for the two new faces together.", "The slab's two sides differ, so its energy and stress are their means, and any pair of numbers is in the order of the terminations.", "The slab is bare and stoichiometric. A learned potential (PET-OMat, with Tb for Gd) chose its cut.", "The remaining notes are on the crystal's structure and ground state.", "The gap in r²SCAN is typically 20 to 30% too narrow, by our tests.", "r²SCAN can choose the wrong magnetic order, or give one to a crystal that really has none."], "caution": "Some of these results are doubtful; see the notes after them.", "values": {"mean_surface_energy_J_per_m2": null, "ionisation_energy_eV": null, "electron_affinity_eV": null}, "structure": {"cell": {"a": 5.839, "c": 25.449}, "sites": [["Ca", "3a", 0, 0, 0], ["Ca", "3a", 0, 0, 0.1812], ["Ca", "3a", 0, 0, 0.5652], ["Gd", "3a", 0, 0, 0.3083], ["Gd", "3a", 0, 0, 0.4352], ["Gd", "3a", 0, 0, 0.7425], ["Gd", "3a", 0, 0, 0.8732], ["O", "9b", 0.023, 0.6506, 0.0372], ["O", "9b", 0.0411, 0.3372, 0.9236], ["O", "9b", 0.0436, 0.7079, 0.485]], "relaxed_in": "r²SCAN", "starting_structure": "a guess, made by putting other elements into a known structure and scaling its cell", "slab": {"atoms": 160, "thickness_A": 24.8, "surface_cell": {"a": 5.84, "b": 17.3, "gamma": 90.0}}}, "ground_state": {"method": "r²SCAN", "program": "dft", "energy_above_hull_meV_per_atom": 143, "magnetic_order": "antiferromagnetic", "kind_of_order_is_decided_in_this_method": false}, "notes_on_the_results": {"notes": ["As cut, the slab has an electric field inside, from a polar cut or from charge that passes between its sides, and it wasn't relaxed. Another termination of this face needn't have one. Such a field tilts a slab's levels, and makes its energy depend on its thickness. So its figures are unreliable, and none is given as a value.", "The remaining notes are on the crystal's structure and ground state.", "The crystal's relaxation moved far from the starting structure.", "The magnetic order is undecided, since the lowest states are too close to rank with confidence.", "The gap depends on the order: in r²SCAN and on the same k-points, another state, with a net moment of 14.0 μB per formula unit, has a gap that is 0.17 eV narrower."], "on_the_method": {"known_error": "None applies, since it gives no value."}}, "run_times": {"this_property": ["The learned potential PET-OMat, first guess at the structure, which DFT may not use (32 atoms): 10 s on 4 vCPUs (AMD EPYC).", "The learned potential PET-OMat, screening and relaxations of candidate slabs, 7 runs: from 10 s (at most 96 atoms) to 6.1 min (at most 200 atoms, 8 faces) on 16 vCPUs, summing to 20 min.", "r²SCAN single point, 28 runs (spin-polarised): from 21 s (32 atoms, 32 k-points) to 26 min (160 atoms, 8 k-points, cell with vacuum) on 16 vCPUs, summing to 2.6 h.", "r²SCAN single point, 8 runs (spin-polarised, cell with vacuum): from 16 min to 51 min (both of those: 160 atoms, 30 k-points) on 32 vCPUs, summing to 3.6 h.", "r²SCAN relaxation in a fixed cell, 5 runs (3 k-points, spin-polarised, cell with vacuum): from 92 s (96 atoms, 6 steps) to 8.9 min (160 atoms, 11 steps) on 16 vCPUs, summing to 27 min.", "r²SCAN relaxation in a fixed cell, 2 runs (spin-polarised, cell with vacuum): 6.7 min (192 atoms, 3 k-points, 7 steps) and 23 min (160 atoms, 14 k-points, 6 steps) on 32 vCPUs (AMD EPYC).", "r²SCAN single point with band energies, 2 runs (spin-polarised, cell with vacuum): 14 min (160 atoms, 10 k-points, bands at 22 k-points) and 45 min (192 atoms, 5 k-points, bands at 14 k-points) on 16 vCPUs.", "r²SCAN single point with band energies (160 atoms, 30 k-points, bands at 14 k-points, spin-polarised, cell with vacuum): 22 min on 32 vCPUs (AMD EPYC).", "r²SCAN single point with band energies (32 atoms, 16 k-points, bands at 1 k-point, spin-polarised): 35 s on 4 vCPUs (Intel Xeon).", "HSE06 single point with band energies (32 atoms, 16 k-points, bands at 1 k-point, spin-polarised): 1.9 min on 16 vCPUs (AMD EPYC).", "HSE06 single point (96 atoms, 4 k-points, spin-polarised, cell with vacuum): 6.9 min on 32 vCPUs (AMD EPYC).", "Together these used 219 vCPU-hours.", "These runs were for 9 cuts of its faces together."]}}